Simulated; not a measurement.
{"title": "Ar dissolved in Rh, between its sites and at its vacancies", "series": ["Ar in elemental metals, at vacancies", "Ar in elemental metals, between the sites", "Light impurities in Rh, at vacancies", "Light impurities in Rh, between the sites"], "method": "Plane-wave PAW DFT in VASP 6.6.1, in a neutral periodic cell of the ideal crystal, of fixed size, with no spin–orbit coupling. The supercells have no spin, though PBEsol tested the guest's main structures for a moment. The learned potentials PET-OMat-S 1.0 and PET-MAD-S 1.6 proposed structures and shaped the optimiser's steps, and give none of the values. r²SCAN relaxed them with quicker settings: a coarse 2×2×2 k-mesh, a smearing of 0.2 eV, a cutoff of 400 eV, and softer PAW datasets, some with fewer semicore shells. Those also gave the guest's force constants, by central differences with the host held still. Its final energies are single points at 500 eV, with the recommended or harder datasets, on a 5×5×5 mesh in the coarse mesh's density (Harris's energy), extrapolated from a smearing of 0.1 eV to none. For those each structure was given any symmetry that it had within 0.1 Å, and stretched to those datasets' lattice, which was relaxed at 800 eV. r²SCAN+rVV10, PBEsol and RPBE gave single points at those structures on the coarse mesh, stretched to each one's own lattice (for r²SCAN+rVV10 only to first order, by the pressure), and take r²SCAN's correction for the mesh and its force constants. Each relaxed its own gases and elements.", "search": "Each potential relaxed the guest from starts all over the crystal and within 2.8 Å of each vacancy, and shook the lowest forms. r²SCAN screened the unlike low ones by single points, and relaxed the likeliest. A lower form can be missed, and the guest meets no other defect or guest. Twenty random cases were searched again, harder and from another seed but with the same potentials. They gave no lower interstitial, and one trap that was 0.04 eV lower. ", "definitions": "A solution energy is that of putting one guest atom in the crystal, in the lowest form found, and is positive where that costs energy. It's static unless it has the zero-point energies, of the guest and the gas alone. At a vacancy the guest may take the empty site or lie beside it, and the removed atom joins the host. A binding energy is that gained when an interstitial guest meets a vacancy that is already there. A solubility is the guests per host atom in equilibrium with 1 bar of each named gas, for an ideal gas and guests that don't meet. Above about −2 it only says how far the guest's activity must fall for the solution to be dilute, and any compound that the guest forms with the host would cap it. Values at a temperature count the guest's own harmonic vibrations and its equivalent places, but not the host's vibrations, expansion, melting or changes of phase, which can be worth a decade or two. A relaxation volume is the defect's swelling of the crystal at a fixed shape: the rise in the cell's pressure times its volume, over the bulk modulus for an even scaling of the perfect crystal. A free crystal's can differ much where the crystal is anisotropic or its atoms shift under pressure, and a small one even in sign. The strain energy is roughly what the even swelling would release, and hasn't been taken off.", "known_errors": "We found no sound measurement for this sort of guest and host, so these values are unchecked. In tests, a still finer mesh moved solution and binding energies by up to 0.07 eV (6%) in eight cases, harder datasets at 600 eV by up to 0.04 eV (1%) in six, and a self-consistent density moved five solution energies by up to 0.03 eV (1%). Seventeen metals' vacancies were within 3% of a second program's. The fine mesh's own correction can be 0.6 eV (20 to 60%), so the other methods, which borrow it, aren't wholly independent. The cell's size wasn't tested. Relaxation volumes come from the coarse mesh, and were up to 12% off for five interstitials, and probably about 20% for copper's vacancy, though one doubtful test gave 50%.", "doubts": ["Some of these results are doubtful; see the notes after them."], "host": {"name": "Rh", "structure": "face-centred cubic", "space_group": "Fm-3m (225)", "r²SCAN lattice constants, Å": [3.806, 3.806, 3.806], "r²SCAN bulk modulus, under a uniform stretch with no relaxation, GPa": 282, "supercell": "108 sites, about 11 Å or more from their images"}, "forms": {"as an interstitial": {"solution energy, eV": {"from Ar gas": {"static": {"r²SCAN": 12.42, "r²SCAN+rVV10": 12.47, "PBEsol": 12.49, "RPBE": 12.3}, "with zero-point energies": {"r²SCAN": 12.49, "r²SCAN+rVV10": 12.54, "PBEsol": 12.55, "RPBE": 12.37}}}, "agreement": "r²SCAN, r²SCAN+rVV10, PBEsol and RPBE put the static solution energy from Ar gas from 12.30 to 12.49 eV, a spread of 2% of r²SCAN's value.", "log₁₀ of the solubility in this form": {"under Ar": {"100 °C": {"r²SCAN": -175.2, "r²SCAN+rVV10": -176.0, "PBEsol": -176.1, "RPBE": -173.7}, "400 °C": {"r²SCAN": -100.3, "r²SCAN+rVV10": -100.7, "PBEsol": -100.8, "RPBE": -99.4}, "800 °C": {"r²SCAN": -65.5, "r²SCAN+rVV10": -65.8, "PBEsol": -65.8, "RPBE": -65.0}}}, "r²SCAN's lowest form": {"form": "The guest lies 1.65 Å from the nearest site, which is one of Rh.", "guest's nearest atoms' distances, Å": {"Rh": [2.12, 2.12, 2.12, 2.12]}, "guest's Bader charge, e": -0.11, "guest's Bader volume, Å³": 11.0, "quanta of the guest's vibrations, meV": [46, 46, 46], "relaxation volume, Å³": 26.2, "strain energy of the fixed cell, eV": 0.41, "atoms around the guest (x y z from it, Å)": "Rh 1.22 1.22 1.22; Rh -1.22 -1.22 1.22; Rh 1.22 -1.22 -1.22; Rh -1.22 1.22 -1.22; Rh 0.96 0.96 -2.88; Rh -0.96 -0.96 -2.88; Rh 0.96 -0.96 2.88; Rh -0.96 0.96 2.88; Rh -2.88 0.96 0.96; Rh 2.88 -0.96 0.96; Rh 0.96 -2.88 0.96; Rh -0.96 2.88 0.96; Rh -2.88 -0.96 -0.96; Rh 2.88 0.96 -0.96; Rh 0.96 2.88 -0.96; Rh -0.96 -2.88 -0.96"}}, "at a vacancy": {"lone vacancy's formation energy, eV": {"r²SCAN": 1.81, "r²SCAN+rVV10": 2.0, "PBEsol": 2.13, "RPBE": 1.72}, "solution energy, with the making of the vacancy, eV": {"from Ar gas": {"static": {"r²SCAN": 7.06, "r²SCAN+rVV10": 7.06, "PBEsol": 7.24, "RPBE": 7.25}, "with zero-point energies": {"r²SCAN": 7.1, "r²SCAN+rVV10": 7.09, "PBEsol": 7.27, "RPBE": 7.28}}}, "binding energy, eV": {"static": {"r²SCAN": 7.17, "r²SCAN+rVV10": 7.42, "PBEsol": 7.38, "RPBE": 6.78}, "with zero-point energies": {"r²SCAN": 7.21, "r²SCAN+rVV10": 7.45, "PBEsol": 7.42, "RPBE": 6.81}}, "agreement": "r²SCAN, r²SCAN+rVV10, PBEsol and RPBE put the static binding energy from 6.78 to 7.42 eV, a spread of 9% of r²SCAN's value.", "log₁₀ of the vacancies per host atom that would trap half of the guests": {"100 °C": {"r²SCAN": -97.6, "r²SCAN+rVV10": -101.0, "PBEsol": -100.5, "RPBE": -92.3}, "400 °C": {"r²SCAN": -54.4, "r²SCAN+rVV10": -56.3, "PBEsol": -56.0, "RPBE": -51.5}, "800 °C": {"r²SCAN": -34.4, "r²SCAN+rVV10": -35.6, "PBEsol": -35.4, "RPBE": -32.6}}, "log₁₀ of the solubility in this form, with vacancies in equilibrium": {"under Ar": {"100 °C": {"r²SCAN": -102.1, "r²SCAN+rVV10": -102.0, "PBEsol": -104.5, "RPBE": -104.6}, "400 °C": {"r²SCAN": -59.4, "r²SCAN+rVV10": -59.4, "PBEsol": -60.8, "RPBE": -60.8}, "800 °C": {"r²SCAN": -39.6, "r²SCAN+rVV10": -39.6, "PBEsol": -40.4, "RPBE": -40.5}}}, "in r²SCAN": {"form": "The guest is on a site of Rh, 0.0 Å from its centre.", "guest's nearest atoms' distances, Å": {"Rh": [2.77, 2.77, 2.77, 2.77, 2.77, 2.77, 2.77, 2.77, 2.77, 2.77, 2.77, 2.77]}, "guest's Bader charge, e": -0.11, "guest's Bader volume, Å³": 13.4, "quanta of the guest's vibrations, meV": [21, 21, 21], "relaxation volume, Å³": 7.8, "strain energy of the fixed cell, eV": 0.04, "atoms around the guest (x y z from it, Å)": "Rh -1.96 -1.96 0.00; Rh -1.96 1.96 0.00; Rh 1.96 -1.96 0.00; Rh 1.96 1.96 0.00; Rh 0.00 -1.96 -1.96; Rh 0.00 1.96 -1.96; Rh -1.96 0.00 -1.96; Rh 1.96 0.00 -1.96; Rh 0.00 -1.96 1.96; Rh 0.00 1.96 1.96; Rh -1.96 0.00 1.96; Rh 1.96 0.00 1.96"}}}, "notes_on_the_results": {"doubts": ["The fixed cell holds 0.41 eV of strain with the lowest interstitial, and in a larger one its energy would probably be lower by half of that or more."]}, "run_times": ["a perfect crystal, relaxed in r²SCAN in VASP, 3 runs (1 atoms): 52 to 137 s each on 32 vCPUs (AMD EPYC, Intel Xeon).", "a perfect crystal, relaxed in PBEsol in VASP, 2 runs (1 atoms): 45 to 50 s each on 32 vCPUs (AMD EPYC).", "a perfect crystal, relaxed in RPBE in VASP, 2 runs (1 atoms): 49 s each on 32 vCPUs (AMD EPYC).", "a perfect crystal, relaxed in r²SCAN+rVV10 in VASP, 2 runs (1 atoms): 92 to 98 s each on 32 vCPUs (AMD EPYC).", "a reference gas, relaxed in r²SCAN in VASP, with its vibrations (1 atoms): 55 s on 16 vCPUs (AMD EPYC).", "a reference gas, relaxed in PBEsol in VASP, with its vibrations (1 atoms): 25 s on 16 vCPUs (Intel Xeon).", "a reference gas, relaxed in RPBE in VASP, with its vibrations (1 atoms): 31 s on 16 vCPUs (AMD EPYC).", "a reference gas, relaxed in r²SCAN+rVV10 in VASP, with its vibrations (1 atoms): 80 s on 16 vCPUs (Intel Xeon).", "single points in r²SCAN and r²SCAN+rVV10 in VASP, with Bader charges by critic2, and r²SCAN's levels on the fine mesh, 6 runs (107 to 109 atoms): 2,984 to 6,508 s each on 32 vCPUs (AMD EPYC).", "a PBEsol single point in VASP, on the coarse mesh, 6 runs (107 to 109 atoms): 963 to 1,539 s each on 16 vCPUs (AMD EPYC, Intel Xeon).", "a RPBE single point in VASP, on the coarse mesh, 6 runs (107 to 109 atoms): 1,125 to 1,645 s each on 16 vCPUs (AMD EPYC, Intel Xeon).", "a search for forms and paths with the learned potential PET-OMat-S 1.0, which only proposes structures (109 atoms): 439 s on 8 vCPUs (AMD EPYC).", "a search for forms and paths with the learned potential PET-MAD-S 1.6, which only proposes structures (109 atoms): 951 s on 8 vCPUs (AMD EPYC).", "the choice of the next runs, with any further paths from the learned potential PET-OMat-S 1.0, 6 runs: 2 to 4 s each on 4 vCPUs (AMD EPYC, Intel Xeon).", "a r²SCAN single point in VASP, to screen a proposed structure, 10 runs (109 atoms): 711 to 1,621 s each on 16 vCPUs (AMD EPYC, Intel Xeon).", "a r²SCAN relaxation in VASP, with the guest's force constants, 2 runs (108 to 109 atoms): 2,159 to 3,850 s each on 32 vCPUs (AMD EPYC).", "a r²SCAN search for a saddle in VASP, with the guest's force constants and a descent to its ends, 2 runs (109 atoms): 4,166 to 7,376 s each on 32 vCPUs (AMD EPYC, Intel Xeon).", "a r²SCAN search for a saddle in VASP, from an elastic band, with the guest's force constants and a descent to its ends (109 atoms): 20,936 s on 32 vCPUs (AMD EPYC).", "PBEsol single points in VASP, with and without spin, 3 runs (108 to 109 atoms): 1,871 to 2,894 s each on 16 vCPUs (AMD EPYC, Intel Xeon).", "a search for single sites' forms with the learned potential PET-MAD-S 1.6, which only proposes structures (107 atoms): 250 s on 4 vCPUs (AMD EPYC).", "a search for single sites' forms with the learned potential PET-OMat-S 1.0, which only proposes structures (107 atoms): 107 s on 4 vCPUs (AMD EPYC).", "a r²SCAN relaxation in VASP (107 atoms): 1,115 s on 32 vCPUs (Intel Xeon).", "a search for the guest's forms at a vacancy with the learned potential PET-OMat-S 1.0, which only proposes structures (108 atoms): 153 s on 8 vCPUs (AMD EPYC).", "a search for the guest's forms at a vacancy with the learned potential PET-MAD-S 1.6, which only proposes structures (108 atoms): 205 s on 8 vCPUs (Intel Xeon)."]}